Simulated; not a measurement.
{"formula": "Zr6SnO2F22", "space_group": "P6_3mc", "property": "elastic stiffness", "method": {"name": "r²SCAN, from the stresses under strains of about 1% with the atoms relaxed, at 0 K", "program": "dft", "known_error": "In our tests of r²SCAN on semiconductors and insulators without moments, the bulk modulus was typically 6% from the measured one (167 crystals), and the shear modulus 4%, mostly too high (57)."}, "notes": ["The constants are the independent ones, in Voigt's notation, with x along a and y in the plane of a and b.", "The first three moduli are a polycrystal's, as Hill's means of Reuss's and Voigt's bounds, and they give the sound speeds and the Debye temperature. The hydrostatic bulk modulus is a single crystal's, in the limit of zero pressure. The minimum conductivity is Cahill's estimate of what vibrations alone would carry in the same solid fully disordered, at high temperature, and isn't the crystal's.", "An elastically stable crystal can still have unstable vibrations.", "The values leave out spin–orbit coupling.", "The remaining notes are on the crystal's structure and ground state.", "The gap of a halide in r²SCAN is typically 25 to 35% too narrow, by our tests."], "structure": {"cell": {"a": 7.523, "c": 15.047}, "sites": [["Zr", "6c", 0.1717, 0.8283, 0], ["Zr", "6c", 0.18, 0.82, 0.2771], ["Sn", "2b", "1/3", "2/3", 0.6166], ["O", "2b", "1/3", "2/3", 0.3075], ["O", "2b", "1/3", "2/3", 0.9838], ["F", "2a", 0, 0, 0.4331], ["F", "6c", 0.1131, 0.8869, 0.7454], ["F", "6c", 0.1231, 0.8769, 0.5527], ["F", "6c", 0.1967, 0.8033, 0.1388], ["F", "6c", 0.4873, 0.5127, 0.5362], ["F", "6c", 0.4969, 0.5031, 0.7408], ["F", "12d", 0.0021, 0.3308, 0.3903]], "relaxed_in": "r²SCAN", "starting_structure": "a guess, made by putting other elements into another crystal's structure, and relaxing or resizing it with learned potentials"}, "values": {"bulk_modulus_GPa": 118, "shear_modulus_GPa": 50.1, "young_modulus_GPa": 132, "poisson_ratio": 0.31, "elastically_stable": true, "elastic_constants_GPa": {"C11": 194, "C12": 120, "C13": 42.6, "C33": 266, "C44": 42.8}, "density_g_per_cm3": 5.03, "hydrostatic_bulk_modulus_GPa": 118, "bulk_modulus_bounds_GPa": [118, 118], "shear_modulus_bounds_GPa": [45.7, 54.5], "universal_anisotropy_index": 0.96, "bulk_over_shear_modulus": 2.36, "young_moduli_along_x_y_z_GPa": [119, 119, 254], "linear_compressibilities_along_x_y_z_per_TPa": [2.8, 2.8, 2.87], "longitudinal_sound_speed_km_per_s": 6.07, "transverse_sound_speed_km_per_s": 3.16, "mean_sound_speed_km_per_s": 3.53, "debye_temperature_K": 461, "minimum_lattice_thermal_conductivity_W_per_m_K": 1.3}, "ground_state": {"method": "r²SCAN", "program": "dft", "energy_above_hull_meV_per_atom": 0, "magnetic_order": "none"}, "run_times": {"this_property": ["r²SCAN relaxation in a fixed cell for the elastic constants, 5 runs (62 atoms, 32 k-points): from 47 s (3 steps) to 3.6 min (8 steps) on 16 vCPUs (Intel Xeon), summing to 9.8 min."]}}